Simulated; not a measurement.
{"material": "Pn-3m SiC₂N₄(110) on Pnma SrH₂(001)", "family": "junctions of semiconductors and insulators", "design": {"substrate": "SrH2", "film": "SiC2N4", "fit": 1}, "method": "One abrupt interface between two stoichiometric slabs in vacuum, at 0 K, with the film strained to the substrate. Indices are on the axes of each space group's standard setting. Each crystal was relaxed beforehand in r²SCAN+rVV10 in VASP. The learned potential PET-MAD ranked its faces and endings, and with D3 chose the arrangement, and but for magnetic metals and some other magnets set the film's thinning and inner displacements and each slab's far face, which DFT holds as they are. r²SCAN+rVV10 in our DFT code (PAW, 480 eV, dipole correction) relaxed up to 6 Å on each side of the interface, and the same atoms of each slab alone, for up to three pairs of endings. The values are those of the pair with the highest work of separation less the cost of its two cuts, which is the potential's less what the bare slabs gain in DFT. Band edges are those of the unstrained bulk crystals in HSE06, plus any spin–orbit shift from r²SCAN in VASP, lined up by the atoms' potentials in each slab's middle, and followed to the interface along any field there.", "check_against_measurements": {"summary": "The valence offsets were compared with published measurements on 103 pairs, whatever face was measured, and the conduction offsets on 40, many of them derived from measured gaps. They were 0.91 and 0.93 eV off (root mean square). Half of the valence offsets were within 0.38 eV, but 19 missed by over 1 eV, and the worst by 3.9 eV. Sorted afterwards, those with a face that is said to be made neutral by a partly filled plane, or with a warning of a field, did no better than predicting no change, and those with a gap of over 6 eV were about 1.2 eV off. The work and the dipole are unchecked. About a fifth of the library was added after this comparison: most of its magnets, ordered alloys and semimetals, every crystal of over 24 atoms, and those with Pr, Nd or a noble gas.", "properties": {"valence offset": {"bar": "missed, with a mean error in a change of 0.92 eV, against a bar of 0.35 and 1.76 for predicting no change", "least_change_taken_as_resolved": "0.95 eV"}, "conduction offset": {"bar": "missed, with a mean error in a change of 0.70 eV, against a bar of 0.35 and 1.42 for predicting no change", "least_change_taken_as_resolved": "0.95 eV"}}}, "warnings": ["Nothing tests how far the two crystals would react in time, or whether this interface could be grown. Other faces, endings or oxygen contents can give very different values."], "caution": "Some of these results are doubtful; see the notes after them.", "substrate": {"formula": "SrH2", "space_group": "Pnma", "lattice_lengths_A": [6.319, 3.831, 7.287], "face": "(001)", "cells_in_the_ending": 1, "outer_planes_before_relaxing": "H, Sr at 0.5 Å, H at 0.8 Å, H at 1.8 Å", "on_the_relaxed_bare_face": "each element's outermost atom lies at a depth of 0.0 Å for H and 0.4 Å for Sr", "hse06_gap_eV": 4.21, "r2scan_rvv10_gap_without_spin_orbit_coupling_eV": 3.66, "spin_orbit_coupling_included": true, "bare_ionisation_energy_eV": 5.0, "bare_electron_affinity_eV": 0.79}, "film": {"formula": "SiC2N4", "space_group": "Pn-3m", "lattice_lengths_A": [6.639, 6.639, 6.639], "face": "(110)", "cells_in_the_ending": 1, "outer_planes_before_relaxing": "N, C at 1.0 Å, N at 2.0 Å (the cut goes through a plane of N₂, and leaves it partly filled, with N)", "on_the_relaxed_bare_face": "each element's outermost atom lies at a depth of 0.0 Å for N, 0.3 Å for C and 1.3 Å for Si", "note": "The lattice lengths are the unstrained crystal's, and the bare levels the strained film's.", "hse06_gap_eV": 5.56, "r2scan_rvv10_gap_without_spin_orbit_coupling_eV": 4.79, "spin_orbit_coupling_included": false, "bare_ionisation_energy_eV": 8.2, "bare_electron_affinity_eV": 2.64}, "fit": "2 cells of SiC₂N₄(110) on 5 of SrH₂(001), with [001] along [100], in 121.1 Å² and 262 atoms; the film is strained by +2.0% and −4.8% in the plane and +2.7% along its normal", "values": {"valence_offset_eV": -1.79, "conduction_offset_eV": -0.44, "work_of_separation_J_per_m2": 0.47, "shortest_distance_across_A": 1.49, "interface_dipole_eV": 1.41, "alignment": "staggered (type II), with the lower conduction edge in SiC₂N₄ and the higher valence edge in SrH₂"}, "standard_errors": {"valence_offset_eV": 0.14, "conduction_offset_eV": 0.14, "interface_dipole_eV": 0.14}, "definitions": {"valence_offset_eV": "The film's valence edge less the substrate's.", "conduction_offset_eV": "The film's conduction edge less the substrate's.", "work_of_separation_J_per_m2": "The energy to part the interface into two relaxed slabs, with the film still strained.", "shortest_distance_across_A": "The shortest distance between an atom of the substrate and one of the film.", "interface_dipole_eV": "How far joining raises the film's levels against the substrate's, from where a common vacuum level puts them.", "standard_errors": "Rough allowances for tied endings, a field in a slab, charge in r²SCAN's bands or a semimetal's gap on the k-mesh. They aren't statistical, and leave out the method's own error."}, "search": ["the learned potential PET-MAD, with D3's dispersion, relaxed 32 placings, and has a work of separation of 0.36 J/m² for this one", "SrH₂ ends, before relaxing and in one cell of its face, in H, Sr at 0.5 Å, H at 0.8 Å, H at 1.8 Å", "SiC₂N₄ ends, before relaxing and in one cell of its face, in N, C at 1.0 Å, N at 2.0 Å (the cut goes through a plane of N₂, and leaves it partly filled, with N)"], "other_endings": [], "bonding": "shortest distance across 1.49 Å (Si–H, the film's atom first); contacts within 1.17 times their covalent radii and 0.7 Å of both atoms' shortest: Si–H 0.8 per nm² at 1.49 Å, N–Sr 4.1 per nm² at 2.51–2.92 Å, C–Sr 0.8 per nm² at 2.94 Å", "structure": {"cell_A": [[0.0, 6.319, 0.0], [-19.157, 0.0, 0.0], [0.0, 0.0, 51.2]], "symbols": "H Sr H H Sr H H Sr H H Sr H H Sr H H Sr H H Sr H H Sr H H Sr H H Sr H H Sr H H Sr H H Sr H H Sr H H Sr H H Sr H H Sr H H Sr H H Sr H H Sr H H Sr H H Sr H H Sr H H Sr H H Sr H H Sr H H Sr H H Sr H H Sr H H Sr H H Sr H H Sr H H Sr H H Sr H H Sr H H Sr H H Sr H H Sr H H Sr H H Sr H H Sr H H Sr H H Sr H H Sr H H Sr H H Sr H H Sr H H Sr H H Sr H H Sr H N C N Si Si C C N N N N N N C C N N Si Si C C N N N N N N C C N N Si Si C C N N N N N N C C N N Si Si C C N N N N N C N N C N Si Si C C N N N N N N C C N N Si Si C C N N N N N N C C N N Si Si C C N N N N N N C C N N Si Si C C N N N N N C N", "substrate_atoms": 150, "positions_from_the_learned_potential_A": [[-14.36, 6.11, 6.81], [-12.45, 4.75, 7.2], [-12.45, 2.34, 7.26], [-14.37, 4.01, 8.44], [-14.37, 1.61, 8.6], [-12.45, 6.15, 9.23], [-12.45, 3.0, 10.23], [-14.37, 4.8, 10.7], [-14.37, 0.93, 10.97], [-12.45, 5.4, 12.0], [-12.45, 1.51, 12.3], [-14.37, 3.33, 12.78], [-14.37, 0.17, 13.82], [-12.45, 4.67, 14.3], [-12.45, 2.24, 14.6], [-14.37, 4.08, 15.64], [-14.37, 1.65, 15.94], [-12.45, 6.15, 16.42], [-12.45, 2.99, 17.47], [-14.37, 4.81, 17.95], [-14.37, 0.92, 18.25], [-12.46, 5.38, 19.23], [-12.45, 1.51, 19.6], [-14.39, 3.3, 19.91], [-14.42, 0.21, 20.98], [-12.45, 4.67, 21.63], [-12.47, 2.31, 21.77], [-14.42, 3.97, 22.82], [-14.27, 1.58, 23.21], [-12.44, 0.13, 23.11], [-10.53, 6.11, 6.81], [-8.62, 4.75, 7.2], [-8.62, 2.34, 7.26], [-10.54, 4.01, 8.44], [-10.53, 1.61, 8.6], [-8.62, 6.15, 9.23], [-8.62, 3.0, 10.23], [-10.54, 4.8, 10.7], [-10.54, 0.93, 10.97], [-8.62, 5.4, 12.0], [-8.62, 1.51, 12.3], [-10.54, 3.33, 12.78], [-10.54, 0.17, 13.82], [-8.62, 4.67, 14.3], [-8.62, 2.24, 14.6], [-10.54, 4.08, 15.64], [-10.54, 1.65, 15.94], [-8.62, 6.15, 16.42], [-8.62, 2.99, 17.47], [-10.54, 4.81, 17.95], [-10.54, 0.92, 18.25], [-8.62, 5.39, 19.24], [-8.62, 1.53, 19.62], [-10.55, 3.3, 19.91], [-10.52, 0.23, 20.95], [-8.64, 4.75, 21.66], [-8.64, 2.33, 21.86], [-10.51, 4.01, 22.82], [-10.62, 1.63, 23.19], [-8.63, 0.27, 23.56], [-6.7, 6.11, 6.81], [-4.79, 4.75, 7.2], [-4.79, 2.34, 7.26], [-6.71, 4.01, 8.44], [-6.7, 1.61, 8.6], [-4.79, 6.15, 9.23], [-4.79, 3.0, 10.23], [-6.7, 4.8, 10.7], [-6.7, 0.93, 10.97], [-4.79, 5.4, 12.0], [-4.79, 1.51, 12.3], [-6.7, 3.33, 12.78], [-6.7, 0.17, 13.82], [-4.79, 4.67, 14.3], [-4.79, 2.24, 14.6], [-6.7, 4.08, 15.64], [-6.7, 1.65, 15.94], [-4.79, 6.15, 16.42], [-4.79, 2.99, 17.47], [-6.7, 4.81, 17.95], [-6.7, 0.92, 18.25], [-4.79, 5.38, 19.23], [-4.8, 1.5, 19.59], [-6.69, 3.29, 19.91], [-6.73, 0.23, 20.95], [-4.8, 4.67, 21.63], [-4.77, 2.3, 21.77], [-6.75, 4.01, 22.79], [-6.64, 1.63, 23.14], [-4.8, 0.11, 23.16], [-2.87, 6.11, 6.81], [-0.96, 4.75, 7.2], [-0.96, 2.34, 7.26], [-2.87, 4.01, 8.44], [-2.87, 1.61, 8.6], [-0.96, 6.15, 9.23], [-0.96, 3.0, 10.23], [-2.87, 4.8, 10.7], [-2.87, 0.93, 10.97], [-0.96, 5.4, 12.0], [-0.96, 1.51, 12.3], [-2.87, 3.33, 12.78], [-2.87, 0.17, 13.82], [-0.96, 4.67, 14.3], [-0.96, 2.24, 14.6], [-2.87, 4.08, 15.64], [-2.87, 1.65, 15.94], [-0.96, 6.15, 16.42], [-0.96, 2.99, 17.47], [-2.87, 4.81, 17.95], [-2.87, 0.92, 18.25], [-0.95, 5.39, 19.25], [-0.98, 1.52, 19.6], [-2.85, 3.3, 19.91], [-2.85, 0.21, 20.98], [-0.98, 4.72, 21.66], [-0.99, 2.32, 21.84], [-2.85, 3.97, 22.84], [-2.97, 1.58, 23.2], [-0.97, 0.22, 23.43], [-18.19, 6.11, 6.81], [-16.28, 4.75, 7.2], [-16.28, 2.34, 7.26], [-18.2, 4.01, 8.44], [-18.2, 1.61, 8.6], [-16.29, 6.15, 9.23], [-16.29, 3.0, 10.23], [-18.2, 4.8, 10.7], [-18.2, 0.93, 10.97], [-16.28, 5.4, 12.0], [-16.28, 1.51, 12.3], [-18.2, 3.33, 12.78], [-18.2, 0.17, 13.82], [-16.28, 4.67, 14.3], [-16.28, 2.24, 14.6], [-18.2, 4.08, 15.64], [-18.2, 1.65, 15.94], [-16.28, 6.15, 16.42], [-16.28, 2.99, 17.47], [-18.2, 4.81, 17.95], [-18.2, 0.92, 18.25], [-16.3, 5.39, 19.25], [-16.26, 1.52, 19.6], [-18.2, 3.31, 20.01], [-18.2, 0.22, 21.0], [-16.29, 4.72, 21.67], [-16.27, 2.31, 21.85], [-18.22, 3.99, 22.98], [-18.21, 1.6, 23.05], [-16.3, 0.25, 23.53], [-9.2, 3.72, 44.39], [-9.32, 4.14, 43.29], [-9.46, 4.56, 42.11], [-9.33, 5.42, 40.77], [-14.08, 1.37, 39.82], [-6.58, 0.02, 40.56], [-11.44, 0.94, 40.31], [-5.33, 0.16, 40.57], [-7.74, 6.17, 40.57], [-12.46, 1.54, 39.89], [-10.42, 0.46, 40.64], [-14.93, 2.52, 38.99], [-9.63, 4.6, 39.33], [-14.42, 3.37, 38.25], [-9.36, 3.84, 38.44], [-13.98, 4.21, 37.53], [-9.1, 3.11, 37.52], [-13.95, 5.21, 36.18], [-9.15, 2.09, 36.19], [-11.55, 0.49, 36.19], [-6.76, 0.49, 36.18], [-10.49, 1.06, 36.21], [-12.6, 6.23, 36.17], [-7.75, 1.18, 36.18], [-5.77, 6.13, 36.19], [-9.13, 3.09, 34.83], [-14.01, 4.2, 34.84], [-9.16, 3.65, 33.77], [-13.94, 3.66, 33.77], [-9.19, 4.21, 32.71], [-13.89, 3.11, 32.7], [-9.17, 5.21, 31.36], [-13.94, 2.09, 31.36], [-6.76, 0.49, 31.37], [-11.55, 0.49, 31.36], [-5.71, 1.06, 31.39], [-7.81, 6.23, 31.35], [-12.54, 1.18, 31.36], [-10.56, 6.13, 31.37], [-14.05, 3.04, 29.96], [-9.07, 4.23, 29.94], [-13.45, 3.88, 29.35], [-8.46, 3.48, 29.25], [-12.84, 4.73, 28.73], [-7.81, 2.75, 28.49], [-12.84, 5.55, 27.25], [-7.66, 1.27, 27.82], [-10.15, 0.21, 27.34], [-5.11, 0.36, 27.03], [-8.92, 0.35, 27.37], [-11.32, 0.04, 27.25], [-6.21, 0.83, 27.28], [-4.03, 6.26, 26.75], [-13.15, 4.68, 25.89], [-12.75, 3.62, 25.37], [-4.94, 2.56, 24.83], [-18.78, 3.72, 44.39], [-18.89, 4.14, 43.29], [-19.04, 4.56, 42.11], [-18.91, 5.42, 40.77], [-4.5, 1.37, 39.82], [-16.16, 0.02, 40.56], [-1.87, 0.94, 40.31], [-14.91, 0.16, 40.57], [-17.32, 6.17, 40.57], [-2.88, 1.54, 39.89], [-0.85, 0.46, 40.64], [-5.35, 2.52, 38.99], [-0.05, 4.6, 39.33], [-4.84, 3.37, 38.25], [-18.94, 3.84, 38.44], [-4.41, 4.21, 37.53], [-18.67, 3.11, 37.52], [-4.38, 5.21, 36.18], [-18.73, 2.09, 36.19], [-1.97, 0.49, 36.19], [-16.34, 0.49, 36.18], [-0.92, 1.06, 36.21], [-3.02, 6.23, 36.17], [-17.33, 1.18, 36.18], [-15.35, 6.13, 36.19], [-18.71, 3.09, 34.83], [-4.43, 4.2, 34.84], [-18.73, 3.65, 33.77], [-4.36, 3.66, 33.77], [-18.77, 4.21, 32.71], [-4.31, 3.11, 32.7], [-18.74, 5.21, 31.36], [-4.36, 2.09, 31.36], [-16.34, 0.49, 31.37], [-1.97, 0.49, 31.36], [-15.28, 1.06, 31.39], [-17.39, 6.23, 31.35], [-2.96, 1.18, 31.36], [-0.98, 6.13, 31.37], [-4.48, 3.05, 29.96], [-18.69, 4.24, 29.94], [-3.78, 3.83, 29.37], [-18.69, 3.26, 29.28], [-3.09, 4.64, 28.77], [-18.79, 2.26, 28.55], [-2.96, 4.94, 27.1], [-17.66, 1.22, 27.95], [-0.26, 5.92, 27.02], [-15.05, 0.98, 27.65], [-18.21, 6.25, 27.07], [-1.38, 5.57, 26.89], [-16.08, 1.62, 27.96], [-14.02, 0.49, 27.36], [-3.17, 3.63, 26.13], [-4.13, 3.13, 25.49], [-12.43, 2.61, 24.82]], "relaxed_positions_A": [[-14.36, 6.11, 6.81], [-12.45, 4.75, 7.2], [-12.45, 2.34, 7.26], [-14.37, 4.01, 8.44], [-14.37, 1.61, 8.6], [-12.45, 6.15, 9.23], [-12.45, 3.0, 10.23], [-14.37, 4.8, 10.7], [-14.37, 0.93, 10.97], [-12.45, 5.4, 12.0], [-12.45, 1.51, 12.3], [-14.37, 3.33, 12.78], [-14.37, 0.17, 13.82], [-12.45, 4.67, 14.3], [-12.45, 2.24, 14.6], [-14.37, 4.08, 15.64], [-14.37, 1.65, 15.94], [-12.45, 6.15, 16.42], [-12.45, 2.99, 17.47], [-14.37, 4.81, 17.95], [-14.37, 0.92, 18.25], [-12.44, 5.38, 19.3], [-12.47, 1.51, 19.57], [-14.39, 3.32, 20.03], [-14.4, 0.21, 21.02], [-12.5, 4.71, 21.65], [-12.5, 2.32, 21.8], [-14.44, 4.01, 22.93], [-14.34, 1.58, 23.21], [-12.48, 0.11, 23.23], [-10.53, 6.11, 6.81], [-8.62, 4.75, 7.2], [-8.62, 2.34, 7.26], [-10.54, 4.01, 8.44], [-10.53, 1.61, 8.6], [-8.62, 6.15, 9.23], [-8.62, 3.0, 10.23], [-10.54, 4.8, 10.7], [-10.54, 0.93, 10.97], [-8.62, 5.4, 12.0], [-8.62, 1.51, 12.3], [-10.54, 3.33, 12.78], [-10.54, 0.17, 13.82], [-8.62, 4.67, 14.3], [-8.62, 2.24, 14.6], [-10.54, 4.08, 15.64], [-10.54, 1.65, 15.94], [-8.62, 6.15, 16.42], [-8.62, 2.99, 17.47], [-10.54, 4.81, 17.95], [-10.54, 0.92, 18.25], [-8.63, 5.39, 19.24], [-8.63, 1.47, 19.59], [-10.46, 3.28, 20.09], [-10.47, 0.18, 21.09], [-8.66, 4.59, 21.47], [-8.67, 2.08, 22.08], [-10.46, 4.14, 22.98], [-10.76, 1.69, 23.17], [-7.78, 1.78, 25.62], [-6.7, 6.11, 6.81], [-4.79, 4.75, 7.2], [-4.79, 2.34, 7.26], [-6.71, 4.01, 8.44], [-6.7, 1.61, 8.6], [-4.79, 6.15, 9.23], [-4.79, 3.0, 10.23], [-6.7, 4.8, 10.7], [-6.7, 0.93, 10.97], [-4.79, 5.4, 12.0], [-4.79, 1.51, 12.3], [-6.7, 3.33, 12.78], [-6.7, 0.17, 13.82], [-4.79, 4.67, 14.3], [-4.79, 2.24, 14.6], [-6.7, 4.08, 15.64], [-6.7, 1.65, 15.94], [-4.79, 6.15, 16.42], [-4.79, 2.99, 17.47], [-6.7, 4.81, 17.95], [-6.7, 0.92, 18.25], [-4.81, 5.38, 19.31], [-4.78, 1.52, 19.56], [-6.81, 3.28, 20.1], [-6.81, 0.19, 21.08], [-4.81, 4.74, 21.67], [-4.78, 2.34, 21.79], [-6.86, 4.16, 22.95], [-6.56, 1.72, 23.13], [-4.82, 0.13, 23.29], [-2.87, 6.11, 6.81], [-0.96, 4.75, 7.2], [-0.96, 2.34, 7.26], [-2.87, 4.01, 8.44], [-2.87, 1.61, 8.6], [-0.96, 6.15, 9.23], [-0.96, 3.0, 10.23], [-2.87, 4.8, 10.7], [-2.87, 0.93, 10.97], [-0.96, 5.4, 12.0], [-0.96, 1.51, 12.3], [-2.87, 3.33, 12.78], [-2.87, 0.17, 13.82], [-0.96, 4.67, 14.3], [-0.96, 2.24, 14.6], [-2.87, 4.08, 15.64], [-2.87, 1.65, 15.94], [-0.96, 6.15, 16.42], [-0.96, 2.99, 17.47], [-2.87, 4.81, 17.95], [-2.87, 0.92, 18.25], [-0.96, 5.39, 19.31], [-0.96, 1.52, 19.59], [-2.85, 3.32, 20.03], [-2.88, 0.23, 21.05], [-0.97, 4.72, 21.66], [-0.97, 2.27, 21.94], [-2.87, 4.04, 22.91], [-2.96, 1.61, 23.2], [-1.02, 0.17, 23.58], [-18.19, 6.11, 6.81], [-16.28, 4.75, 7.2], [-16.28, 2.34, 7.26], [-18.2, 4.01, 8.44], [-18.2, 1.61, 8.6], [-16.29, 6.15, 9.23], [-16.29, 3.0, 10.23], [-18.2, 4.8, 10.7], [-18.2, 0.93, 10.97], [-16.28, 5.4, 12.0], [-16.28, 1.51, 12.3], [-18.2, 3.33, 12.78], [-18.2, 0.17, 13.82], [-16.28, 4.67, 14.3], [-16.28, 2.24, 14.6], [-18.2, 4.08, 15.64], [-18.2, 1.65, 15.94], [-16.28, 6.15, 16.42], [-16.28, 2.99, 17.47], [-18.2, 4.81, 17.95], [-18.2, 0.92, 18.25], [-16.3, 5.39, 19.3], [-16.28, 1.53, 19.59], [-18.21, 3.33, 20.1], [-18.24, 0.19, 21.1], [-16.32, 4.72, 21.66], [-16.31, 2.28, 21.92], [-18.23, 4.0, 23.1], [-18.22, 1.53, 23.2], [-16.28, 0.14, 23.45], [-8.98, 3.54, 44.09], [-9.1, 3.96, 42.99], [-9.24, 4.38, 41.81], [-9.12, 5.23, 40.47], [-13.86, 1.18, 39.52], [-6.37, -0.16, 40.26], [-11.23, 0.76, 40.01], [-5.11, -0.03, 40.27], [-7.53, 5.98, 40.27], [-12.24, 1.36, 39.59], [-10.21, 0.28, 40.34], [-14.72, 2.34, 38.69], [-9.42, 4.42, 39.03], [-14.2, 3.19, 37.95], [-9.15, 3.66, 38.14], [-13.77, 4.03, 37.23], [-8.88, 2.93, 37.22], [-13.74, 5.03, 35.88], [-8.94, 1.91, 35.88], [-11.34, 0.31, 35.89], [-6.55, 0.31, 35.88], [-10.28, 0.88, 35.91], [-12.39, 6.05, 35.87], [-7.54, 0.99, 35.88], [-5.56, 5.95, 35.89], [-8.92, 2.91, 34.53], [-13.79, 4.02, 34.54], [-8.94, 3.46, 33.47], [-13.73, 3.47, 33.47], [-8.98, 4.03, 32.41], [-13.67, 2.93, 32.4], [-8.95, 5.03, 31.06], [-13.72, 1.91, 31.06], [-6.55, 0.31, 31.07], [-11.34, 0.31, 31.06], [-5.49, 0.88, 31.09], [-7.6, 6.05, 31.05], [-12.32, 0.99, 31.06], [-10.35, 5.95, 31.07], [-13.88, 2.89, 29.71], [-8.92, 4.05, 29.69], [-13.42, 3.91, 29.23], [-8.32, 3.45, 28.84], [-13.01, 4.93, 28.76], [-7.74, 2.86, 27.95], [-12.69, 5.64, 27.23], [-7.57, 1.44, 27.05], [-9.94, 0.13, 27.4], [-4.97, 0.36, 26.94], [-8.75, 0.31, 27.51], [-11.12, -0.07, 27.32], [-6.05, 0.76, 27.3], [-3.87, 6.3, 26.63], [-13.03, 4.64, 25.98], [-12.72, 3.58, 25.4], [-4.94, 2.62, 24.84], [-18.56, 3.54, 44.09], [-18.68, 3.96, 42.99], [-18.82, 4.38, 41.81], [-18.69, 5.23, 40.47], [-4.28, 1.18, 39.52], [-15.95, -0.16, 40.26], [-1.65, 0.76, 40.01], [-14.69, -0.03, 40.27], [-17.11, 5.98, 40.27], [-2.66, 1.36, 39.59], [-0.63, 0.28, 40.34], [-5.14, 2.34, 38.69], [0.16, 4.42, 39.03], [-4.63, 3.19, 37.95], [-18.73, 3.66, 38.14], [-4.19, 4.03, 37.23], [-18.46, 2.93, 37.22], [-4.16, 5.03, 35.88], [-18.51, 1.91, 35.88], [-1.76, 0.31, 35.89], [-16.13, 0.31, 35.88], [-0.7, 0.88, 35.91], [-2.81, 6.05, 35.87], [-17.11, 0.99, 35.88], [-15.14, 5.95, 35.89], [-18.49, 2.91, 34.53], [-4.21, 4.02, 34.54], [-18.52, 3.46, 33.47], [-4.15, 3.47, 33.47], [-18.56, 4.03, 32.41], [-4.09, 2.93, 32.4], [-18.53, 5.03, 31.06], [-4.15, 1.91, 31.06], [-16.12, 0.31, 31.07], [-1.76, 0.31, 31.06], [-15.07, 0.88, 31.09], [-17.18, 6.05, 31.05], [-2.75, 0.99, 31.06], [-0.77, 5.95, 31.07], [-4.22, 2.92, 29.72], [-18.53, 4.06, 29.69], [-3.55, 3.76, 29.16], [-18.23, 3.44, 28.71], [-2.92, 4.63, 28.6], [-17.96, 2.83, 27.7], [-2.81, 4.99, 26.91], [-17.43, 1.34, 27.11], [-0.36, 6.29, 26.29], [-14.8, 1.05, 26.8], [-18.55, 7.01, 25.99], [-1.22, 5.56, 26.64], [-15.89, 1.48, 26.41], [-13.72, 0.69, 27.17], [-3.06, 3.62, 26.02], [-4.07, 3.16, 25.44], [-12.48, 2.57, 24.83]], "largest_force_eV_per_A": 0.047}, "notes_on_the_results": {"warnings": ["The slab of SiC₂N₄ carries a field, by which its levels are put 0.91 eV higher at the interface than in its middle. The values are less sure for that.", "Alone, the slab of SiC₂N₄ has states deep in its gap, as a face that isn't fully reconstructed does. Its bare levels, the dipole and the work may therefore be far from a real surface's, and so may the line-up where the crystals hardly bond.", "The joined cell has next to no gap in r²SCAN, so the offsets depend on how the states there are filled.", "The joined cell has rearranged, moving an atom of H in SrH₂ by 2.9 Å and an atom of N in SiC₂N₄ by 2.4 Å, and another search could end elsewhere.", "The crystals have begun to react or mix, and the values include that. These atoms have lost at least half of their shortest bonds to their own crystal, and are bonded to the other: 1 H of SrH₂ (from Sr to Si).", "Alone, the slab of SiC₂N₄ has rearranged, moving an atom of N by 3.5 Å. Its bare levels are that slab's, and the work is measured against it.", "In the joined cell, through much of the slab of SiC₂N₄, some distances between neighbours have changed by about 0.9 Å beyond any strain, so it may no longer have the structure that is named."]}, "run_times": ["structure search with the learned potential PET-MAD and D3 (262 atoms): 1,025 s on 16 vCPUs (Intel Xeon).", "r²SCAN+rVV10 potentials and edges of a bulk crystal in our DFT code, 2 runs (12 to 14 atoms): 5 to 6 s each on 16 vCPUs (AMD EPYC, Intel Xeon).", "HSE06 band edges of a bulk crystal in our DFT code, 2 runs (12 to 14 atoms): 5 to 7 s each on 16 vCPUs (AMD EPYC).", "r²SCAN+rVV10 relaxation of a slab in our DFT code, 4 runs (112 to 262 atoms): 133 to 3,815 s each on 16 vCPUs (AMD EPYC, Intel Xeon).", "r²SCAN+rVV10 single point of a slab in our DFT code, 3 runs (112 to 262 atoms): 55 to 454 s each on 16 vCPUs (AMD EPYC, Intel Xeon)."]}